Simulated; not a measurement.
{"reaction": "W((CH3)3CN)2(N(CH3)2)2 + Si2H6 → W(SiH3NC(CH3)3)((CH3)3CN)(N(CH3)2)2(SiH3)", "what": "Addition in the gas: the Si–SiH3 bond of Si2H6 adds across W=(CH3)3CN, with SiH3 going to W.", "abbreviations": {"(CH3)3CN": "tert-butylimido, bound by N"}, "about": "One reaction of two uncharged molecules in the gas. The first is a precursor for atomic layer or chemical vapour deposition, a fragment of one or the product of its earlier exchanges, and the other a co-reactant, etchant, by-product or radical that it may meet. Such reactions run where doses overlap, and are only analogues of those on a surface. The reaction was listed by rule, so the same pair may react faster in another way, and its molecules may never have been made. Each is taken as a monomer, though some, such as BH3 and many of Al's, dimerise. Formulas show which atoms are joined, and no multiple bonds.", "method": {"program": "PySCF 2.15.1, in Gaussian basis sets with density fitting. Elements beyond Kr have scalar-relativistic core potentials, and lighter ones no relativity.", "search": "The learned potential OrbMol-v2 searched each molecule's shapes, conformers and spins. It sought the path from random guesses with the bonds half made, and by drawing the free molecules together, and followed each saddle down on both sides. Isomers of one complex are taken to interconvert freely.", "structures": "The lowest few forms of each molecule and the lowest path's saddles were relaxed in ωB97X-D3(BJ), in def2-TZVP with def2-SVP on C and H. So were that path's intermediates, and the reactants' complex and the deepest one where the potential binds them by over 34 kJ/mol, in one whole spin. That functional also gave the harmonic vibrations (by finite differences), the dipoles, the Mayer bond orders and the Hirshfeld charges, whose free atoms are spherical, spin-restricted Hartree–Fock ones.", "energies": "Single points on those structures in def2-TZVPD, with no counterpoise correction. ωB97M-V is the main method, and each molecule has the spin that is lowest in it. Open shells are unrestricted, and so is a singlet saddle, pair's complex or molecule with a partly filled d shell, where ωB97X-D3(BJ) finds that lower. Those states were tested for stability only in that functional, from which the others start. The d⁰ molecules of Cr, Ru and Os were tested too, unless a doubt says otherwise, but are taken as open shells only where all four functionals prefer that by 8 kJ/mol or more, since exact exchange favours it. Other singlet molecules are restricted and untested. r²SCAN has no exact exchange, and usually puts barriers too low. Spin–orbit coupling is left out, but for the levels of free O, OH and halogen atoms, which are from separate first-order PBE0 runs in our DFT code.", "thermal_terms": "Ideal gases at 1 bar, of rigid rotors with unscaled harmonic vibrations, each in one conformer. The entropy of modes under about 100 cm⁻¹ is damped by Grimme's formula. All the methods share these terms.", "rates": "Transition-state theory from the free reactants over each saddle, with Eckart's tunnelling. That is in series with their meeting, as hard spheres 5 Å across, and with the products' parting, by detailed balance with such a meeting (or for a single product, with its falling apart at kT/h). They're forward rates, in the limit of high pressure, with any complex in a steady state. An error of 10 kJ/mol changes one eightfold at 300 °C. The shared entropies' error can be tenfold too, and isn't in the spread."}, "known_errors": ["Against measurements on small molecules, ωB97M-V missed three of our five marks. Its reaction enthalpies are off by 7 kJ/mol on average (8%) in 27 cases with no transition metal, which passed, and by 20 (24%) in 14 with one, which missed. Its 16 rates of abstraction are off threefold on average, which passed. Its 12 other rates are off twentyfold, and their changes between like cases by 106%, which missed. The worst are its only two of transition metals: Ti(NMe2)4 with NH3 is ten million times too slow, for no known reason, and Fe(CO)4 with H2, which changes spin, 20,000 times too fast. Its 20 activation energies are off by 7 kJ/mol (42%), which missed. In that order CCSD(T), which lacks that Ti case, is off by 6%, 16%, elevenfold, eightfold and 21%. Four more cases have no calculated rate. Nearly all the rates are of silanes and germanes, and none is of Mo, W, Ru, Rh or Ir, nor of an exchange between centres, a silylation, an addition to an oxo or a transfer of O.", "In 47 random cases with a rate, most of them small, a separate search from other random starts gave one over ten times higher in 1 (2%), by 300,000 times, and over ten times lower in 2.", "DFT refines only the potential's lowest saddle for a stage, unless that fails. "], "molecules": {"W((CH3)3CN)2(N(CH3)2)2": {"spin": "singlet", "charges_e": ["W +0.65"], "dipole_D": 0.29, "symmetry_number": 2}, "Si2H6": {"spin": "singlet", "reacting_bonds": ["Si–Si 2.33 Å, order 0.95"], "charges_e": ["Si +0.20"], "dipole_D": 0.0, "symmetry_number": 6}, "W(SiH3NC(CH3)3)((CH3)3CN)(N(CH3)2)2(SiH3)": {"search": "This form is from a further search, which started from a minimum that was met in seeking a path to it. It's 3 kJ/mol under the first search's in ωB97M-V, from which the path was sought.", "spin": "singlet", "reacting_bonds": ["W–Si 2.55 Å, order 1.00", "Si–N 1.76 Å, order 0.89"], "charges_e": ["W +0.57", "Si +0.23"], "dipole_D": 4.73, "symmetry_number": 1}}, "the_parted_bond_in_the_product": "Si–Si 4.58 Å, order 0.00", "reaction_enthalpy_at_298_K_kJ_mol": {"ωB97M-V": -31.5, "PW6B95-D3(BJ)": -30.4, "PBE0-D3(BJ)": -22.8, "r²SCAN-D4": -11.9, "range": "19.6 kJ/mol, 81% of their mean size", "signs": "agree"}, "of_which_zero_point_kJ_mol": 18.7, "reaction_entropy_at_298_K_J_mol_K": -225.5, "ωB97M-V_reaction_free_energy_at_1_bar_kJ_mol": {"100 °C": 51.9, "200 °C": 73.1, "300 °C": 94.0, "400 °C": 114.5}, "paths": [{"whole_spin": "singlet", "tries": 224, "path": "The lowest that one search found. A lower one may exist.", "another_search": "Those tries were in two searches, and the other's path is 2.1 powers of ten slower at 300 °C in ωB97M-V.", "stages": [{"saddle_between": "the reactants' complex and the product, by descents in DFT", "imaginary_mode_cm-1": "101i", "enthalpy_over_the_free_reactants_at_298_K_kJ_mol": {"ωB97M-V": 118.6, "PW6B95-D3(BJ)": 99.0, "PBE0-D3(BJ)": 106.1, "r²SCAN-D4": 114.3, "range": "19.6 kJ/mol, 18% of their mean size", "signs": "agree"}, "of_which_zero_point_kJ_mol": 14.2, "entropy_at_298_K_J_mol_K": -223.6, "parting": ["Si–Si 2.40 Å, order 0.82"], "forming": ["W–Si 2.97 Å, order 0.25", "Si–N 2.01 Å, order 0.52"], "other_bonds_between_the_two": ["W–Si 2.88 Å, order 0.26"], "charge_on_the_first_reactants_atoms_e": 0.25, "structure_Å": "W 0.00 0.00 0.00; C 1.63 3.10 -1.35; H 1.89 3.86 -2.11; H 2.19 2.18 -1.56; H 1.95 3.48 -0.36; C 0.12 2.81 -1.36; C -0.67 4.10 -1.11; H -1.75 3.90 -1.07; H -0.37 4.59 -0.16; H -0.48 4.82 -1.92; C -0.27 2.27 -2.75; H -1.34 2.05 -2.78; H -0.05 3.03 -3.52; H 0.29 1.36 -2.99; N -0.19 1.80 -0.33; C 3.36 0.83 1.42; H 3.15 1.66 0.74; H 2.76 0.97 2.33; H 4.43 0.86 1.70; C 3.02 -0.51 0.75; C 3.85 -0.67 -0.53; H 4.93 -0.62 -0.29; H 3.66 -1.65 -1.00; H 3.62 0.12 -1.25; C 3.30 -1.68 1.71; H 3.03 -2.63 1.23; H 4.36 -1.71 1.98; H 2.70 -1.57 2.62; N 1.62 -0.52 0.39; C -1.51 -0.80 -2.35; H -2.20 -0.16 -1.78; H -1.48 -0.43 -3.39; H -1.93 -1.83 -2.36; N -0.18 -0.80 -1.75; C 0.79 -1.52 -2.55; H 0.45 -2.55 -2.75; H 0.93 -1.03 -3.53; H 1.75 -1.55 -2.04; C -1.38 -2.39 1.17; H -0.35 -2.74 0.99; H -1.62 -2.58 2.23; H -2.06 -3.00 0.54; N -1.50 -0.98 0.85; C -2.81 -0.43 1.10; H -2.80 0.67 0.97; H -3.14 -0.63 2.13; H -3.56 -0.85 0.41; Si -0.06 0.44 2.94; H -1.39 0.36 3.60; H 0.93 1.07 3.85; H 0.41 -0.97 2.83; Si -0.43 2.38 1.57; H 0.75 3.27 1.45; H -0.64 2.66 3.09; H -1.82 2.78 1.22"}]}], "rates": {"°C": [100, 200, 300, 400], "log10_rate_constant_cm3_per_molecule_and_s": {"ωB97M-V": [-34.6, -30.8, -28.3, -26.4], "PW6B95-D3(BJ)": [-31.8, -28.6, -26.5, -24.9], "PBE0-D3(BJ)": [-32.8, -29.4, -27.1, -25.5], "r²SCAN-D4": [-34.0, -30.3, -27.9, -26.1], "range": [2.8, 2.2, 1.8, 1.5]}, "ωB97M-V_log10_chance_per_collision": [-25.1, -21.3, -18.8, -17.0], "ωB97M-V_limited_at_300_°C_by": "a saddle", "ωB97M-V_tunnelling_factor_at_the_highest_saddle": [1.0, 1.0, 1.0, 1.0]}, "doubts": ["A single product has to lose its energy in collisions, so at a reactor's low pressure the rate can be far lower, or the product may fall apart in another way."], "run_times": ["search over shapes, conformers and spins, with the learned potential OrbMol-v2, 2 runs (47 to 55 atoms): 465 to 528 s each on 16 vCPUs (AMD EPYC).", "ωB97X-D3(BJ) relaxations and vibrations, and single points in four functionals, in PySCF, 3 runs (47 to 55 atoms): 10,201 to 33,258 s each on 32 vCPUs (AMD EPYC, Intel Xeon).", "search over shapes, conformers and spins, with the learned potential OrbMol-v2 (8 atoms): 16 s on 4 vCPUs (Intel Xeon).", "ωB97X-D3(BJ) relaxations and vibrations, and single points in four functionals, in PySCF (8 atoms): 60 s on 4 vCPUs (AMD EPYC).", "search for a reaction's path, with the learned potential OrbMol-v2 (55 atoms): 4,145 s on 16 vCPUs (Intel Xeon).", "ωB97X-D3(BJ) saddle search and vibrations, and single points in four functionals, in PySCF, 2 runs (55 atoms): 55,845 to 56,287 s each on 32 vCPUs (Intel Xeon).", "search for a reaction's path, with the learned potential OrbMol-v2 (55 atoms): 3,727 s on 32 vCPUs (Intel Xeon)."]}